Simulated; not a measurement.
{"formula": "CrRh4Zn3", "space_group": "P4/mmm", "property": "magnetocrystalline anisotropy and orbital moments", "method": {"name": "r²SCAN with spin–orbit coupling, in the projected form, by second variation, summed by tetrahedra", "program": "dft", "known_error": "On 20 ferromagnetic metals in our tests, given their measured structures and orders, it had the measured easy direction for 16 and the anisotropy constant within a factor of two for 10, but another order can reverse its sign. r²SCAN has no unique form for spins that can tilt. On 60 random magnets with small cells, in the DFT code but with smearing, older PAW data and coarser k-meshes, the spin–orbit part in its multicollinear form, which we trust less, differed from the projected form's by a median of 21%, and had the other sign for 6. In the projected form, second variation came within 10% of self-consistent runs for 56 of the 58 of those that had both."}, "notes": ["In the calculated order, spins are opposed in all of the Cr–Cr pairs at 4.21 Å and in none at 5.96 Å. The real crystal's pattern can be another.", "The anisotropy is for 0 K, and includes the dipolar energy. We haven't tested the orbital moments against measurements.", "The remaining notes are on the crystal's structure and ground state.", "r²SCAN can give a metal moments that are too large, or that the real one lacks, and can choose the wrong order."], "values": {"anisotropy_constant_MJ_per_m3": -0.13, "anisotropy_energy_meV_per_magnetic_atom": -0.086, "easy_plane_at_right_angles_to": "c", "direction_is_clear_of_the_k_point_error": true, "orbital_moments_μB": {"spins along c": {"Cr": 0.007}, "spins along a": {"Cr": 0.002}}}, "structure": {"cell": {"a": 4.215, "c": 5.998}, "sites": [["Cr", "1a", 0, 0, 0], ["Rh", "4i", 0, 0.5, 0.2488], ["Zn", "1b", 0, 0, 0.5], ["Zn", "1c", 0.5, 0.5, 0], ["Zn", "1d", 0.5, 0.5, 0.5]], "relaxed_in": "r²SCAN", "starting_structure": "a guess, made by putting other elements into another crystal's structure, and relaxing or resizing it with learned potentials"}, "ground_state": {"method": "r²SCAN", "program": "dft", "energy_above_hull_meV_per_atom": 0, "magnetic_order": "antiferromagnetic"}, "notes_on_the_results": {"notes": ["Spin–orbit coupling is added to the collinear state by second variation. In r²SCAN the spin moments within atomic spheres are Cr ±2.55 μB.", "The spins lie in the plane at right angles to c. Along c they cost 0.086 meV per magnetic atom more, so K = −0.129 MJ/m³, to within about 0.010 from the k-points and how they are summed.", "In meV per magnetic atom, the energy along a less that along c is made of −0.102 from spin–orbit coupling in second variation with smearing, +0.008 from removing the smearing and +0.008 from the dipolar fields between the atoms (without a sample's shape). Half the change in each element's spin–orbit energy is Cr −0.021, Rh −0.104, Zn +0.010. That splits what two elements cause together equally between them, and would add up to the first part if second order were exact.", "Orbital moments are means over a site's atoms, projected on orthogonalised (Löwdin) atomic orbitals, in second variation, and positive where parallel to the atom's spin.", "The dipolar part is summed over the spin density of the run without spin–orbit coupling. It leaves out each atom's field on itself, taking an atom to be all the points that lie nearest to it. With touching spheres as the atoms, it would be +0.009 meV per magnetic atom, in place of +0.008.", "In its projected form, r²SCAN sees the spin density only along the direction that is being tested, so a tilt of the spins away from that direction has no exchange field.", "The finest k-mesh has 1,960 points. The directions' energies are summed on it by tetrahedra, which have no smearing but converge more slowly with the k-mesh. The density, the spin and orbital moments and the elements' shares have a Gaussian smearing of 0.1 eV. The PAW data and the cutoff, of 528 eV, are the defaults of the DFT code."]}, "run_times": {"this_property": ["r²SCAN single point (16 atoms, 245 k-points, spin-polarised): 75 s on 4 vCPUs (Intel Xeon).", "NumPy and SciPy, dipolar sum over the spin density: 23 s on 4 vCPUs (Intel Xeon).", "r²SCAN single point with force-theorem magnetic anisotropy, continued from the converged state (16 atoms, 245 k-points, 1,960-point k-mesh for the non-self-consistent bands, spin-polarised): 15 min on 4 vCPUs (Intel Xeon).", "Together these used 66 vCPU-minutes."]}}